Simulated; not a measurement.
{"series": "Adsorption of NH2 on bixbyite Y₂O₃(111)", "what_changes": "how the surface is ended", "about": "These values are gathered from the members' own records, and the series may have further members that aren't given here. A pair of members is compared in the methods that have both. The methods disagree on it if two put it in opposite orders, each by more than any stated margin, and it's otherwise too close to tell if one is within that margin. Signs are counted likewise. A percentage is null where the mean size is within the margin. Agreement between methods doesn't show that they're right.", "quantities": [{"quantity": "adsorption energy, in eV", "methods_and_checks": ["Plane-wave PAW DFT, with one adsorbate in a periodic slab's cell. A learned potential proposed the poses, r²SCAN+rVV10 relaxed the best, and the other functionals took its lowest structure, which they relaxed again on metals and left as it was elsewhere, so another form may be lower in them. Each value is for the lowest structure found in which the adsorbate stays whole, counted from the clean slab and the free adsorbate, and is negative for binding. A member that reacted in every start, or in effect in its lowest structure, is missing. Reactions weren't searched for and no barrier was calculated, so a member with no remark on a lower product may be only metastable too. Members can also differ in their cell, as each one's coverage shows, and unlike surfaces in their slab's thickness and in how fully they're ended."], "members": [{"member": "bare bixbyite Y₂O₃(111)", "note": "0.5 per nm²; N bonded to the surface's Y at 2.47 Å; its class is unchecked against measurements", "r²SCAN+rVV10": -1.08, "rev-vdW-DF2": -1.19, "RPBE-D3": -1.06, "HSE06-D3": -0.97, "ωB97M-V": -1.01}, {"member": "fluorinated bixbyite Y₂O₃(111), with 3.1 bridging F per nm²", "note": "0.5 per nm²; N bonded to the surface's Y at 2.43 Å; its class is unchecked against measurements", "r²SCAN+rVV10": -0.9, "rev-vdW-DF2": -0.94, "RPBE-D3": -0.79, "HSE06-D3": -0.79, "ωB97M-V": -0.75}, {"member": "fluorinated bixbyite Y₂O₃(111), with 9.3 F per nm²", "note": "0.5 per nm²; N bonded to the surface's Y at 2.50 Å; its class is unchecked against measurements", "r²SCAN+rVV10": -0.83, "rev-vdW-DF2": -0.81, "RPBE-D3": -0.68, "HSE06-D3": -0.77, "ωB97M-V": -0.8}, {"member": "hydroxylated bixbyite Y₂O₃(111), with 3.1 bridging OH per nm²", "note": "0.5 per nm²; N bonded to the surface's Y at 2.49 Å; its class is unchecked against measurements", "r²SCAN+rVV10": -0.84, "rev-vdW-DF2": -0.91, "RPBE-D3": -0.82, "HSE06-D3": -0.73, "ωB97M-V": -0.65}], "agreement": {"margin": 0.05, "all methods": {"on_each_member's_sign": {"agree": 4, "disagree": 0}, "on_each_pair's_order": {"agree": 3, "disagree": 1, "too_close_to_tell": 2}}, "rev-vdW-DF2 against r²SCAN+rVV10": {"on_each_member's_sign": {"agree": 4, "disagree": 0}, "on_each_pair's_order": {"agree": 4, "disagree": 0, "too_close_to_tell": 2}, "mean_difference": -0.05, "mean_absolute_difference_as_percent_of_the_mean_size": 6.6, "mean_absolute_difference_in_changes_between_members_as_percent_of_their_mean_size": 51.9}, "RPBE-D3 against r²SCAN+rVV10": {"on_each_member's_sign": {"agree": 4, "disagree": 0}, "on_each_pair's_order": {"agree": 4, "disagree": 0, "too_close_to_tell": 2}, "mean_difference": 0.075, "mean_absolute_difference_as_percent_of_the_mean_size": 8.2, "mean_absolute_difference_in_changes_between_members_as_percent_of_their_mean_size": 59.3}, "HSE06-D3 against r²SCAN+rVV10": {"on_each_member's_sign": {"agree": 4, "disagree": 0}, "on_each_pair's_order": {"agree": 4, "disagree": 0, "too_close_to_tell": 2}, "mean_difference": 0.0975, "mean_absolute_difference_as_percent_of_the_mean_size": 10.7, "mean_absolute_difference_in_changes_between_members_as_percent_of_their_mean_size": 18.5}, "ωB97M-V against r²SCAN+rVV10": {"on_each_member's_sign": {"agree": 4, "disagree": 0}, "on_each_pair's_order": {"agree": 4, "disagree": 0, "too_close_to_tell": 2}, "mean_difference": 0.11, "mean_absolute_difference_as_percent_of_the_mean_size": 12.1, "mean_absolute_difference_in_changes_between_members_as_percent_of_their_mean_size": 69.1}}}]}